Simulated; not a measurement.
{"material": "I-4 ZnAl₂Te₄(100) on P-4m2 AlGaAs₂(100) [zincblende (110)]", "family": "junctions of semiconductors and insulators", "design": {"substrate": "AlGaAs2", "film": "ZnAl2Te4", "fit": 1}, "method": "One abrupt interface between two stoichiometric slabs in vacuum, at 0 K, with the film strained to the substrate. Indices are on the axes of each space group's standard setting. Each crystal was relaxed beforehand in r²SCAN+rVV10 in VASP. The learned potential PET-MAD ranked its faces and endings, and with D3 chose the arrangement, and but for magnetic metals and some other magnets set the film's thinning and inner displacements and each slab's far face, which DFT holds as they are. r²SCAN+rVV10 in our DFT code (PAW, 480 eV, dipole correction) relaxed up to 6 Å on each side of the interface, and the same atoms of each slab alone, for up to three pairs of endings. The values are those of the pair with the highest work of separation less the cost of its two cuts, which is the potential's less what the bare slabs gain in DFT. Band edges are those of the unstrained bulk crystals in HSE06, plus any spin–orbit shift from r²SCAN in VASP, lined up by the atoms' potentials in each slab's middle, and followed to the interface along any field there.", "check_against_measurements": {"summary": "The valence offsets were compared with published measurements on 103 pairs, whatever face was measured, and the conduction offsets on 40, many of them derived from measured gaps. They were 0.91 and 0.93 eV off (root mean square). Half of the valence offsets were within 0.38 eV, but 19 missed by over 1 eV, and the worst by 3.9 eV. Sorted afterwards, those with a face that is said to be made neutral by a partly filled plane, or with a warning of a field, did no better than predicting no change, and those with a gap of over 6 eV were about 1.2 eV off. The work and the dipole are unchecked. About a fifth of the library was added after this comparison: most of its magnets, ordered alloys and semimetals, every crystal of over 24 atoms, and those with Pr, Nd or a noble gas.", "properties": {"valence offset": {"bar": "missed, with a mean error in a change of 0.92 eV, against a bar of 0.35 and 1.76 for predicting no change", "least_change_taken_as_resolved": "0.95 eV"}, "conduction offset": {"bar": "missed, with a mean error in a change of 0.70 eV, against a bar of 0.35 and 1.42 for predicting no change", "least_change_taken_as_resolved": "0.95 eV"}}}, "warnings": ["AlGaAs₂ is a small ordered cell, which stands for a crystal whose mixed atoms are usually disordered. Its gap and band edges may differ from a random one's by a few tenths of an eV.", "Nothing tests whether the two crystals would react, or whether this interface could be grown. Other faces, endings or oxygen contents can give very different values."], "caution": "Some of these results are doubtful; see the notes after them.", "substrate": {"formula": "AlGaAs2", "space_group": "P-4m2", "lattice_lengths_A": [3.996, 3.996, 5.672], "face": "(100)", "cells_in_the_ending": 1, "outer_planes_before_relaxing": "AlAs, GaAs at 2.0 Å", "hse06_gap_eV": 1.75, "r2scan_rvv10_gap_without_spin_orbit_coupling_eV": 1.46, "spin_orbit_coupling_included": true, "bare_ionisation_energy_eV": 5.42, "bare_electron_affinity_eV": 3.67}, "film": {"formula": "ZnAl2Te4", "space_group": "I-4", "lattice_lengths_A": [6.006, 6.006, 11.836], "face": "(100)", "cells_in_the_ending": 1, "outer_planes_before_relaxing": "Te₂, ZnAl₂ at 1.6 Å", "note": "The lattice lengths are the unstrained crystal's, and the bare levels the strained film's.", "hse06_gap_eV": 2.2, "r2scan_rvv10_gap_without_spin_orbit_coupling_eV": 2.06, "spin_orbit_coupling_included": true, "bare_ionisation_energy_eV": 6.09, "bare_electron_affinity_eV": 3.89}, "fit": "2 cells of ZnAl₂Te₄(100) on 6 of AlGaAs₂(100), with [001] along [001], in 136.0 Å² and 228 atoms; the film is strained by −0.2% and −4.2% in the plane and +2.3% along its normal", "values": {"valence_offset_eV": -0.66, "conduction_offset_eV": -0.21, "work_of_separation_J_per_m2": 0.29, "shortest_distance_across_A": 2.54, "interface_dipole_eV": 0.01, "alignment": "staggered (type II), with the lower conduction edge in ZnAl₂Te₄ and the higher valence edge in AlGaAs₂"}, "standard_errors": {}, "definitions": {"valence_offset_eV": "The film's valence edge less the substrate's.", "conduction_offset_eV": "The film's conduction edge less the substrate's.", "work_of_separation_J_per_m2": "The energy to part the interface into two relaxed slabs, with the film still strained.", "shortest_distance_across_A": "The shortest distance between an atom of the substrate and one of the film.", "interface_dipole_eV": "How far joining raises the film's levels against the substrate's, from where a common vacuum level puts them."}, "search": ["the learned potential PET-MAD, with D3's dispersion, relaxed 32 placings of 2 pairs of endings, and has a work of separation of 0.26 J/m² for this one", "AlGaAs₂ ends, before relaxing and in one cell of its face, in AlAs, GaAs at 2.0 Å", "ZnAl₂Te₄ ends, before relaxing and in one cell of its face, in Te₂, ZnAl₂ at 1.6 Å", "AlGaAs₂'s indices are on its ordered cell's axes, and its (100) is the (110) face of its parent zincblende"], "other_endings": ["in the same DFT with AlGaAs₂ ending in GaAs, AlAs at 2.0 Å, which ranks 0.11 J/m² behind: valence offset −0.49 eV, conduction offset −0.04 eV, dipole +0.09 eV and work of separation 0.18 J/m² (its joined cell's furthest atom, of Te, moved 0.85 Å)"], "bonding": "shortest distance across 2.54 Å (Al–As, the film's atom first); contacts within 1.17 times their covalent radii and 0.7 Å of both atoms' shortest: Al–As 0.7 per nm² at 2.54 Å, Te–As 1.5 per nm² at 2.60–2.97 Å, Te–Al 2.9 per nm² at 2.65–2.88 Å, Al–Al 0.7 per nm² at 2.67 Å", "structure": {"cell_A": [[0.0, 11.344, 0.0], [-11.988, 0.0, 0.0], [0.0, 0.0, 56.0]], "symbols": "Ga As Al As Ga As Al As Ga As Al As Ga As Al As Ga As Al As Ga As Al As Ga As Al As Ga As Al As Ga As Al As Ga As Al As Ga As Al As Ga As Al As Ga As Al As Ga As Al As Ga As Al As Ga As Al As Ga As Al As Ga As Al As Ga As Al As Ga As Al As Ga As Al As Ga As Al As Ga As Al As Ga As Al As Ga As Al As Ga As Al As Ga As Al As Ga As Al As Ga As Al As Ga As Al As Ga As Al As Ga As Al As Ga As Al As Ga As Al As Ga As Al As Ga As Al As Te Te Zn Al Al Te Te Te Te Zn Al Al Te Te Te Te Zn Al Al Te Te Te Te Zn Al Al Te Te Te Te Zn Al Al Te Te Te Te Zn Al Al Te Te Te Te Zn Al Al Te Te Te Te Zn Al Al Te Te Te Te Zn Al Al Te Te Te Te Zn Al Al Te Te Te Te Zn Al Al Te Te Te Te Zn Al Al Te Te", "substrate_atoms": 144, "positions_from_the_learned_potential_A": [[-7.99, 10.93, 7.46], [-6.0, 4.08, 6.77], [-5.99, 2.85, 8.9], [-7.99, 1.43, 9.02], [-7.99, 11.33, 11.02], [-5.99, 4.22, 10.97], [-5.99, 2.84, 13.0], [-7.99, 1.42, 13.0], [-7.99, 0.0, 14.99], [-5.99, 4.25, 14.99], [-5.99, 2.84, 16.99], [-7.99, 1.42, 16.99], [-7.99, 0.0, 18.99], [-5.99, 4.25, 18.99], [-5.99, 2.84, 20.99], [-7.99, 1.42, 20.99], [-7.99, 0.0, 22.99], [-5.99, 4.25, 22.99], [-5.99, 2.87, 25.05], [-7.97, 1.42, 25.01], [-8.0, 11.22, 26.96], [-5.97, 4.27, 27.11], [-5.96, 2.96, 29.22], [-8.07, 1.73, 28.62], [-7.99, 5.25, 7.46], [-6.0, 9.75, 6.77], [-5.99, 8.52, 8.9], [-7.99, 7.1, 9.02], [-7.99, 5.65, 11.02], [-5.99, 9.89, 10.97], [-5.99, 8.51, 13.0], [-7.99, 7.09, 13.0], [-7.99, 5.67, 14.99], [-5.99, 9.92, 14.99], [-5.99, 8.51, 16.99], [-7.99, 7.09, 16.99], [-7.99, 5.67, 18.99], [-5.99, 9.92, 18.99], [-5.99, 8.51, 20.99], [-7.99, 7.09, 20.99], [-7.99, 5.67, 22.99], [-5.99, 9.92, 22.99], [-5.98, 8.51, 24.96], [-7.96, 7.07, 25.01], [-7.98, 5.73, 27.12], [-5.95, 9.9, 26.98], [-5.98, 8.24, 28.81], [-7.97, 6.89, 29.27], [-4.0, 10.93, 7.46], [-2.0, 4.08, 6.77], [-2.0, 2.85, 8.9], [-4.0, 1.43, 9.02], [-3.99, 11.33, 11.02], [-2.0, 4.22, 10.97], [-2.0, 2.84, 13.0], [-4.0, 1.42, 13.0], [-4.0, 0.0, 14.99], [-2.0, 4.25, 14.99], [-2.0, 2.84, 16.99], [-4.0, 1.42, 16.99], [-4.0, 0.0, 18.99], [-2.0, 4.25, 18.99], [-2.0, 2.84, 20.99], [-4.0, 1.42, 20.99], [-4.0, 0.0, 22.99], [-2.0, 4.25, 22.99], [-2.01, 2.8, 24.96], [-4.02, 1.41, 25.04], [-4.0, 0.07, 27.14], [-2.05, 4.26, 26.9], [-1.74, 2.84, 28.85], [-3.88, 1.51, 29.29], [-4.0, 5.25, 7.46], [-2.0, 9.75, 6.77], [-2.0, 8.52, 8.9], [-4.0, 7.1, 9.02], [-3.99, 5.65, 11.02], [-2.0, 9.89, 10.97], [-2.0, 8.51, 13.0], [-4.0, 7.09, 13.0], [-4.0, 5.67, 14.99], [-2.0, 9.92, 14.99], [-2.0, 8.51, 16.99], [-4.0, 7.09, 16.99], [-4.0, 5.67, 18.99], [-2.0, 9.92, 18.99], [-2.0, 8.51, 20.99], [-4.0, 7.09, 20.99], [-4.0, 5.67, 22.99], [-2.0, 9.92, 22.99], [-2.06, 8.52, 24.96], [-4.01, 7.07, 25.0], [-4.01, 5.73, 27.09], [-2.03, 9.94, 26.98], [-2.1, 8.09, 28.52], [-4.0, 6.88, 29.27], [-0.0, 10.93, 7.46], [-9.99, 4.08, 6.77], [-9.99, 2.85, 8.9], [-0.0, 1.43, 9.02], [-11.98, 11.33, 11.02], [-9.99, 4.22, 10.97], [-9.99, 2.84, 13.0], [0.0, 1.42, 13.0], [0.0, 0.0, 14.99], [-9.99, 4.25, 14.99], [-9.99, 2.84, 16.99], [0.0, 1.42, 16.99], [0.0, 0.0, 18.99], [-9.99, 4.25, 18.99], [-9.99, 2.84, 20.99], [0.0, 1.42, 20.99], [0.0, 0.0, 22.99], [-9.99, 4.25, 22.99], [-9.98, 2.81, 24.97], [-11.99, 1.39, 24.99], [-11.96, 11.29, 26.99], [-10.02, 4.36, 26.84], [-10.35, 2.9, 28.71], [-0.02, 1.2, 29.04], [-0.0, 5.25, 7.46], [-9.99, 9.75, 6.77], [-9.99, 8.52, 8.9], [-0.0, 7.1, 9.02], [-11.98, 5.65, 11.02], [-9.99, 9.89, 10.97], [-9.99, 8.51, 13.0], [0.0, 7.09, 13.0], [0.0, 5.67, 14.99], [-9.99, 9.92, 14.99], [-9.99, 8.51, 16.99], [0.0, 7.09, 16.99], [0.0, 5.67, 18.99], [-9.99, 9.92, 18.99], [-9.99, 8.51, 20.99], [0.0, 7.09, 20.99], [0.0, 5.67, 22.99], [-9.99, 9.92, 22.99], [-9.95, 8.47, 24.95], [-0.03, 7.17, 24.88], [-0.06, 5.68, 26.78], [-9.98, 9.83, 26.97], [-9.93, 8.23, 28.83], [-0.01, 6.97, 28.8], [-5.35, 4.01, 49.23], [-2.26, 7.07, 49.16], [-4.19, 3.19, 47.17], [-3.38, 7.94, 47.09], [-0.76, 5.49, 47.74], [-2.19, 9.95, 46.02], [-5.39, 1.19, 45.99], [-5.31, 6.81, 45.88], [-2.27, 4.31, 45.86], [-0.78, 8.4, 44.37], [-0.8, 2.72, 44.38], [-3.8, 11.23, 44.37], [-5.2, 4.24, 42.93], [-2.39, 6.87, 42.91], [-2.19, 1.19, 42.78], [-5.36, 9.91, 42.76], [-3.79, 2.71, 41.31], [-3.79, 8.4, 41.31], [-0.79, 5.55, 41.31], [-2.21, 9.91, 39.86], [-5.39, 1.2, 39.84], [-5.19, 6.87, 39.71], [-2.37, 4.24, 39.69], [-0.79, 8.38, 38.24], [-0.79, 2.73, 38.23], [-3.79, 11.22, 38.24], [-5.2, 4.24, 36.79], [-2.39, 6.87, 36.76], [-2.19, 1.19, 36.64], [-5.36, 9.91, 36.61], [-3.81, 2.68, 35.16], [-3.75, 8.45, 35.11], [-0.84, 5.48, 35.18], [-2.61, 10.06, 33.24], [-5.38, 1.42, 33.41], [-5.09, 6.77, 33.54], [-2.35, 4.13, 33.53], [-0.62, 8.66, 32.5], [-0.48, 2.73, 32.26], [-4.22, 0.14, 31.41], [-0.09, 4.48, 30.4], [-6.3, 10.1, 30.66], [-11.34, 4.01, 49.23], [-8.26, 7.07, 49.16], [-10.18, 3.19, 47.17], [-9.37, 7.94, 47.09], [-6.76, 5.49, 47.74], [-8.19, 9.95, 46.02], [-11.38, 1.19, 45.99], [-11.3, 6.81, 45.88], [-8.26, 4.31, 45.86], [-6.78, 8.4, 44.37], [-6.79, 2.72, 44.38], [-9.79, 11.23, 44.37], [-11.2, 4.24, 42.93], [-8.38, 6.87, 42.91], [-8.18, 1.19, 42.78], [-11.36, 9.91, 42.76], [-9.78, 2.71, 41.31], [-9.78, 8.4, 41.31], [-6.79, 5.55, 41.31], [-8.2, 9.91, 39.86], [-11.38, 1.2, 39.84], [-11.18, 6.87, 39.71], [-8.36, 4.24, 39.69], [-6.79, 8.38, 38.24], [-6.78, 2.73, 38.23], [-9.78, 11.22, 38.24], [-11.2, 4.24, 36.79], [-8.38, 6.87, 36.76], [-8.18, 1.19, 36.64], [-11.36, 9.91, 36.61], [-9.68, 2.78, 35.14], [-9.88, 8.3, 35.24], [-6.76, 5.58, 35.18], [-8.23, 9.92, 34.08], [-11.4, 1.11, 33.95], [-11.23, 6.79, 33.57], [-8.31, 4.4, 33.48], [-6.6, 8.59, 32.65], [-6.63, 3.12, 31.8], [-9.8, 11.07, 32.39], [-8.85, 1.75, 31.1], [-11.15, 9.74, 30.69]], "relaxed_positions_A": [[-7.99, 10.93, 7.46], [-6.0, 4.08, 6.77], [-5.99, 2.85, 8.9], [-7.99, 1.43, 9.02], [-7.99, 11.33, 11.02], [-5.99, 4.22, 10.97], [-5.99, 2.84, 13.0], [-7.99, 1.42, 13.0], [-7.99, 0.0, 14.99], [-5.99, 4.25, 14.99], [-5.99, 2.84, 16.99], [-7.99, 1.42, 16.99], [-7.99, 0.0, 18.99], [-5.99, 4.25, 18.99], [-5.99, 2.84, 20.99], [-7.99, 1.42, 20.99], [-7.99, 0.0, 22.99], [-5.99, 4.25, 22.99], [-5.98, 2.87, 25.04], [-7.97, 1.42, 25.01], [-7.99, 11.24, 26.95], [-5.97, 4.26, 27.1], [-5.96, 2.97, 29.23], [-8.1, 1.75, 28.63], [-7.99, 5.25, 7.46], [-6.0, 9.75, 6.77], [-5.99, 8.52, 8.9], [-7.99, 7.1, 9.02], [-7.99, 5.65, 11.02], [-5.99, 9.89, 10.97], [-5.99, 8.51, 13.0], [-7.99, 7.09, 13.0], [-7.99, 5.67, 14.99], [-5.99, 9.92, 14.99], [-5.99, 8.51, 16.99], [-7.99, 7.09, 16.99], [-7.99, 5.67, 18.99], [-5.99, 9.92, 18.99], [-5.99, 8.51, 20.99], [-7.99, 7.09, 20.99], [-7.99, 5.67, 22.99], [-5.99, 9.92, 22.99], [-5.98, 8.51, 24.96], [-7.96, 7.06, 25.02], [-7.98, 5.72, 27.12], [-5.95, 9.9, 26.98], [-5.96, 8.23, 28.8], [-7.95, 6.87, 29.27], [-4.0, 10.93, 7.46], [-2.0, 4.08, 6.77], [-2.0, 2.85, 8.9], [-4.0, 1.43, 9.02], [-3.99, 11.33, 11.02], [-2.0, 4.22, 10.97], [-2.0, 2.84, 13.0], [-4.0, 1.42, 13.0], [-4.0, 0.0, 14.99], [-2.0, 4.25, 14.99], [-2.0, 2.84, 16.99], [-4.0, 1.42, 16.99], [-4.0, 0.0, 18.99], [-2.0, 4.25, 18.99], [-2.0, 2.84, 20.99], [-4.0, 1.42, 20.99], [-4.0, 0.0, 22.99], [-2.0, 4.25, 22.99], [-2.01, 2.8, 24.97], [-4.01, 1.41, 25.04], [-4.0, 0.06, 27.12], [-2.05, 4.26, 26.91], [-1.75, 2.84, 28.87], [-3.88, 1.51, 29.28], [-4.0, 5.25, 7.46], [-2.0, 9.75, 6.77], [-2.0, 8.52, 8.9], [-4.0, 7.1, 9.02], [-3.99, 5.65, 11.02], [-2.0, 9.89, 10.97], [-2.0, 8.51, 13.0], [-4.0, 7.09, 13.0], [-4.0, 5.67, 14.99], [-2.0, 9.92, 14.99], [-2.0, 8.51, 16.99], [-4.0, 7.09, 16.99], [-4.0, 5.67, 18.99], [-2.0, 9.92, 18.99], [-2.0, 8.51, 20.99], [-4.0, 7.09, 20.99], [-4.0, 5.67, 22.99], [-2.0, 9.92, 22.99], [-2.05, 8.53, 24.97], [-4.01, 7.07, 25.0], [-4.01, 5.73, 27.08], [-2.03, 9.95, 26.99], [-2.09, 8.09, 28.52], [-3.99, 6.86, 29.27], [-0.0, 10.93, 7.46], [-9.99, 4.08, 6.77], [-9.99, 2.85, 8.9], [-0.0, 1.43, 9.02], [-11.98, 11.33, 11.02], [-9.99, 4.22, 10.97], [-9.99, 2.84, 13.0], [0.0, 1.42, 13.0], [0.0, 0.0, 14.99], [-9.99, 4.25, 14.99], [-9.99, 2.84, 16.99], [0.0, 1.42, 16.99], [0.0, 0.0, 18.99], [-9.99, 4.25, 18.99], [-9.99, 2.84, 20.99], [0.0, 1.42, 20.99], [0.0, 0.0, 22.99], [-9.99, 4.25, 22.99], [-9.99, 2.82, 24.98], [-11.99, 1.39, 24.99], [-11.96, 11.29, 27.0], [-10.03, 4.36, 26.87], [-10.38, 2.91, 28.76], [-0.04, 1.19, 29.05], [-0.0, 5.25, 7.46], [-9.99, 9.75, 6.77], [-9.99, 8.52, 8.9], [-0.0, 7.1, 9.02], [-11.98, 5.65, 11.02], [-9.99, 9.89, 10.97], [-9.99, 8.51, 13.0], [0.0, 7.09, 13.0], [0.0, 5.67, 14.99], [-9.99, 9.92, 14.99], [-9.99, 8.51, 16.99], [0.0, 7.09, 16.99], [0.0, 5.67, 18.99], [-9.99, 9.92, 18.99], [-9.99, 8.51, 20.99], [0.0, 7.09, 20.99], [0.0, 5.67, 22.99], [-9.99, 9.92, 22.99], [-9.95, 8.48, 24.96], [-0.03, 7.16, 24.9], [-0.07, 5.69, 26.81], [-9.97, 9.85, 26.98], [-9.89, 8.23, 28.82], [-0.0, 7.0, 28.84], [-5.34, 4.0, 49.25], [-2.26, 7.06, 49.18], [-4.19, 3.19, 47.19], [-3.38, 7.93, 47.11], [-0.76, 5.49, 47.76], [-2.19, 9.95, 46.04], [-5.38, 1.18, 46.01], [-5.31, 6.8, 45.9], [-2.27, 4.3, 45.88], [-0.78, 8.39, 44.39], [-0.8, 2.72, 44.4], [-3.79, 11.23, 44.39], [-5.2, 4.24, 42.95], [-2.39, 6.86, 42.93], [-2.19, 1.19, 42.8], [-5.36, 9.91, 42.78], [-3.79, 2.7, 41.33], [-3.79, 8.39, 41.33], [-0.79, 5.55, 41.33], [-2.21, 9.91, 39.88], [-5.38, 1.19, 39.85], [-5.18, 6.86, 39.73], [-2.36, 4.23, 39.71], [-0.79, 8.37, 38.26], [-0.79, 2.72, 38.25], [-3.79, 11.22, 38.25], [-5.2, 4.24, 36.81], [-2.39, 6.86, 36.78], [-2.19, 1.19, 36.66], [-5.36, 9.91, 36.63], [-3.81, 2.68, 35.16], [-3.74, 8.45, 35.11], [-0.85, 5.45, 35.19], [-2.59, 10.06, 33.25], [-5.39, 1.4, 33.44], [-5.07, 6.77, 33.54], [-2.35, 4.11, 33.53], [-0.62, 8.64, 32.49], [-0.54, 2.63, 32.17], [-4.24, 0.16, 31.4], [-0.13, 4.49, 30.43], [-6.31, 10.11, 30.64], [-11.34, 4.0, 49.25], [-8.26, 7.06, 49.18], [-10.18, 3.19, 47.19], [-9.37, 7.93, 47.11], [-6.76, 5.49, 47.76], [-8.19, 9.95, 46.04], [-11.38, 1.18, 46.01], [-11.3, 6.8, 45.9], [-8.26, 4.3, 45.88], [-6.78, 8.39, 44.39], [-6.79, 2.72, 44.4], [-9.79, 11.23, 44.39], [-11.2, 4.24, 42.95], [-8.38, 6.86, 42.93], [-8.18, 1.19, 42.8], [-11.36, 9.91, 42.78], [-9.78, 2.7, 41.33], [-9.78, 8.39, 41.33], [-6.78, 5.55, 41.33], [-8.2, 9.91, 39.88], [-11.38, 1.19, 39.85], [-11.18, 6.86, 39.73], [-8.36, 4.23, 39.71], [-6.78, 8.37, 38.26], [-6.78, 2.72, 38.25], [-9.78, 11.22, 38.25], [-11.2, 4.24, 36.81], [-8.38, 6.86, 36.78], [-8.18, 1.19, 36.66], [-11.36, 9.91, 36.63], [-9.67, 2.79, 35.15], [-9.88, 8.29, 35.25], [-6.75, 5.58, 35.2], [-8.22, 9.89, 34.1], [-11.38, 1.13, 33.97], [-11.24, 6.77, 33.59], [-8.31, 4.41, 33.51], [-6.61, 8.57, 32.61], [-6.61, 3.14, 31.81], [-9.8, 11.07, 32.42], [-8.83, 1.76, 31.13], [-11.12, 9.71, 30.72]], "largest_force_eV_per_A": 0.017}, "notes_on_the_results": {"known_limit": "An outer plane is only partly filled on ZnAl₂Te₄(100) (which keeps Te₂ of a plane of Te₄). Such a face's bare levels may be far from a real surface's, and so may the line-up where the crystals hardly bond. The comparison with measurements didn't count these among its partly filled polar planes. Under AlGaAs₂(100), the ordered cell's planes have unlike shares of its two mixed elements, where a random alloy's are alike. So the bare levels and the values there belong to that ordering and ending, and needn't be the alloy's. The crystals have begun to react or mix, which the values include, where atoms have lost at least half of their shortest bonds to their own crystal and are bonded to the other: 1 Te of ZnAl₂Te₄ (from Al to Al). Our DFT code often warns that a k-mesh, which is shifted off Γ, lacks the crystal's symmetry. For 107 bulk crystals with that warning, the HSE06 gaps were within 0.1 eV of VASP's. Its effect on the slabs is untested.", "warnings": ["The joined cell has rearranged, moving an atom of Te in ZnAl₂Te₄ by 3.9 Å, and another search could end elsewhere."]}, "run_times": ["structure search with the learned potential PET-MAD and D3 (228 atoms): 661 s on 16 vCPUs (AMD EPYC).", "r²SCAN+rVV10 potentials and edges of a bulk crystal in our DFT code, 2 runs (4 to 7 atoms): 7 to 11 s each on 16 vCPUs (Intel Xeon).", "HSE06 band edges of a bulk crystal in our DFT code, 2 runs (4 to 7 atoms): 9 s each on 16 vCPUs (AMD EPYC).", "r²SCAN+rVV10 relaxation of a slab in our DFT code, 5 runs (84 to 228 atoms): 114 to 942 s each on 16 vCPUs (AMD EPYC, Intel Xeon).", "r²SCAN+rVV10 single point of a slab in our DFT code, 5 runs (84 to 228 atoms): 67 to 346 s each on 16 vCPUs (AMD EPYC, Intel Xeon)."]}